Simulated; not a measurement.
{"property": "how strain changes a point defect's energies", "host": "wurtzite ZnO", "formula": "ZnO", "defect": "Sn on a site of Zn paired with a vacancy of Zn", "symbol": "Sn_Zn–v_Zn", "method": "Plane-wave PAW DFT, in a supercell of 300 sites with one k-point at Γ, Gaussian smearing of 0.01 eV and no symmetry, at 0 K and without vibrations, dispersion or spin–orbit coupling. Each charge starts from its own lowest site, structure and spin, which a search of many sites, rebonded shapes and random moves had found in r²SCAN and HSE06, without strain and with an older build. HSE06 relaxed the atoms to 0.005 eV/Å without strain, and to 0.01 at each strain of the series. DD-r²SCAN, r²SCAN and HSEsol each moved the atoms again, without strain. Each method has its own lattice and elastic constants, and its cutoff's middle is 510 eV in HSE06, 570 eV in DD-r²SCAN, 570 eV in r²SCAN and 570 eV in HSEsol. DD-r²SCAN is a dielectric-dependent global hybrid on r²SCAN, whose 23.1% of exact exchange is the inverse of r²SCAN's optical permittivity. Each relaxed cell was searched for lower electronic states, with an open shell's net spin held. A strained one starts from the unstrained structure and magnetic order, so another form may come lower under strain. Dipoles come from the stress less the perfect supercell's, averaged over the defect's own symmetry. Charged formation energies have Kumagai and Oba's correction, with r²SCAN's static permittivity and its slope in the strain. Their dipoles take the band edge's own slope, in place of the program's estimated offset.", "known_error": "Against measurements, and as a share of their mean size, HSE06 missed the volumes of 12 dopants in Si, Ge, GaAs and diamond by 20% on average, the pressure shifts of 16 levels in Si, Ge, GaAs and InP by 19%, and the traceless dipoles of 6 defects in Si and diamond by 26%, with every clear sign right. Most of those levels' shifts are largely the band's own. No other host was checked, and so no oxide or nitride.", "definitions": "Strain and stress are positive in tension. The conventional cell's a lies along x and its b in the plane of x and y, and tensors are listed as xx, yy, zz, yz, xz and xy. The elastic dipole is minus the formation energy's slope in the strain, with the atoms' chemical potentials fixed. The relaxation volume is that energy's slope in the pressure, where 1 Å³ is 6.24 meV/GPa. It's the crystal's change of volume at a fixed number of sites. An atom's listed neighbours are only its nearest, and may leave out bonds that are over about a tenth longer. So these volumes and the series leave out the new site that a vacancy's atom may take elsewhere, which its formation volume and enthalpy would include. A charged defect's values depend on where its electrons go, and have the Fermi level tied to the valence band's top unless they name the conduction band. Where a strain splits either edge, dipoles and slopes take its mean, while the series takes the highest valence state and the lowest conduction one. Under biaxial strain the crystal is a film on the named plane with a free face, and under uniaxial stress a bar along the named direction with free sides, both by linear elasticity. Slopes are for the printed orientation under each equivalent plane or direction. The series takes at each sign the one that lowers the energy most, as if the defect could turn. Each charge is oriented and turned by itself, so the difference of two charges' printed slopes needn't be a level's. The values hold only for the printed form and its copies under the host's symmetry. Any form on an unlike site or along an unlike bond (basal instead of along c, or the reverse) wasn't strained, though it can lie close in energy and have slopes of the other sign.", "notes": ["r²SCAN has no value for the charge +2, since a carrier spread over the supercell.", "At a biaxial strain of +1% in HSE06, the charge +2 may have changed its form, as an atom moved 0.26 Å and its energy is 20 meV lower than the stresses account for.", "DD-r²SCAN has no value for the charge +1, since an atom moved 0.50 Å from HSE06's structure.", "r²SCAN has no value for the charge +1, since an atom moved 0.52 Å from HSE06's structure.", "HSEsol has no value for the charge +1, since an atom moved 0.50 Å from HSE06's structure.", "At a volume change of -1.5% in HSE06, the charge +1 may have changed its form, as an atom moved 0.50 Å.", "DD-r²SCAN has no value for the charge 0, since an atom moved 0.51 Å from HSE06's structure.", "r²SCAN has no value for the charge 0, since an atom moved 0.52 Å from HSE06's structure.", "HSEsol has no value for the charge 0, since an atom moved 0.50 Å from HSE06's structure.", "At a volume change of -1.5% in HSE06, the charge 0 may have changed its form, as an atom moved 0.51 Å.", "In HSE06 the relaxation volume of the charge 0 is 6.4 Å³ by the energies at the two pressures, against 7.8 by the stress, so it's unsure or changes quickly with the volume."], "host_crystal": {"space_group": "P6_3mc", "a_b_c_Å": {"HSE06": [3.249, 3.249, 5.221], "DD-r²SCAN": [3.226, 3.226, 5.176], "r²SCAN": [3.236, 3.236, 5.211], "HSEsol": [3.215, 3.215, 5.167]}, "volume_per_atom_Å3": {"HSE06": 11.94, "DD-r²SCAN": 11.66, "r²SCAN": 11.81, "HSEsol": 11.57}, "bulk_modulus_GPa": {"HSE06": 145, "DD-r²SCAN": 158, "r²SCAN": 150, "HSEsol": 158}, "elastic_constants_in_HSE06_GPa": {"C11": 213, "C12": 121, "C13": 105, "C33": 219, "C44": 43, "C66": 46}, "band_gap_eV": {"HSE06": 2.52, "DD-r²SCAN": 3.41, "r²SCAN": 1.26, "HSEsol": 2.48}, "gap_under_pressure_meV_per_GPa": {"HSE06": 16.1, "DD-r²SCAN": 15.4, "r²SCAN": 10.3, "HSEsol": 14.6}, "dipole_to_add_per_unit_charge_for_the_conduction_band_in_HSE06_eV": [1.6, 1.6, 3.6, 0.0, 0.0, 0.0]}, "states": [{"charge": 2, "net_spin_μB": 2, "structure_in_HSE06": {"point_group_within_0.04_Å": "m", "in_words": "One Sn has 4 O at 1.92 to 2.04 Å, and lies 0.23 Å from a site of Zn, which in the perfect crystal has 4 neighbours at a mean 1.98 Å. A site of Zn, which in the perfect crystal has 4 neighbours at a mean 1.98 Å, is empty, with 4 O at 2.01 to 2.27 Å from its middle. The largest moments, in μB, are 0.83 on O and 0.83 on O.", "nearest_atoms_Å": ["Sn -0.78 0.45 1.20", "O 0.86 -0.50 0.93", "O -2.47 -0.47 0.80", "O -0.83 2.38 0.80", "O -0.92 0.53 -1.61", "O -0.84 0.49 3.23", "O 0.79 -2.61 -1.90", "O 2.65 0.62 -1.90"]}, "Bader_charges_and_volumes_in_HSE06": "Sn +2.43 e and 12.4 Å³; the perfect host's O -1.31 e and 13.4 Å³; the perfect host's Zn +1.31 e and 10.4 Å³", "elastic_dipole_eV": {"HSE06": [14.2, 14.3, 7.0, -0.3, 0.5, 0.1], "DD-r²SCAN": [14.3, 14.3, 0.5, -0.5, 0.8, 0.0], "HSEsol": [13.4, 13.5, 0.0, -0.4, 0.8, 0.1]}, "relaxation_volume_Å3": {"HSE06": 12.9, "DD-r²SCAN": 9.5, "HSEsol": 8.8}, "relaxation_volume_with_the_Fermi_level_at_the_conduction_band_Å3": {"HSE06": 18.1, "DD-r²SCAN": 14.4, "HSEsol": 13.5}, "slopes_of_the_formation_energy": {"meV_per_%_of_biaxial_strain": {"(0 0 1)": {"HSE06": -218, "DD-r²SCAN": -280, "HSEsol": -269}}, "meV_per_%_of_strain_under_uniaxial_stress": {"[1 0 0], [0 1 0]": {"HSE06": -60, "DD-r²SCAN": -77, "HSEsol": -73}, "[1 1 0]": {"HSE06": -64, "DD-r²SCAN": -77, "HSEsol": -75}}}}, {"charge": 1, "net_spin_μB": 1, "structure_in_HSE06": {"point_group_within_0.04_Å": "1", "in_words": "One Sn has 5 O at 1.94 to 2.14 Å, and lies 0.41 Å from a site of Zn, which in the perfect crystal has 4 neighbours at a mean 1.98 Å. A site of Zn, which in the perfect crystal has 4 neighbours at a mean 1.98 Å, is empty, with 2 O at 2.02 to 2.10 Å and 2 O at 2.27 Å from its middle. The host's other largest moves are O by 0.76 Å and O by 0.30 Å. The largest moments, in μB, are 0.83 on O.", "nearest_atoms_Å": ["Sn -0.79 0.46 1.10", "O 0.89 -0.49 1.17", "O -2.53 -0.53 0.97", "O -0.81 2.46 0.98", "O -0.94 0.56 -0.97", "O 0.80 -2.46 -1.76", "O -0.86 0.50 3.24", "O 2.66 0.62 -1.81"]}, "Bader_charges_and_volumes_in_HSE06": "Sn +2.48 e and 11.6 Å³", "elastic_dipole_eV": {"HSE06": [12.6, 12.6, 4.3, -0.1, 0.3, -0.1]}, "relaxation_volume_Å3": {"HSE06": 10.7}, "relaxation_volume_with_the_Fermi_level_at_the_conduction_band_Å3": {"HSE06": 13.2}, "slopes_of_the_formation_energy": {"meV_per_%_of_biaxial_strain": {"(0 0 1)": {"HSE06": -211}}, "meV_per_%_of_strain_under_uniaxial_stress": {"[1 0 0]": {"HSE06": -59}, "[1 1 0]": {"HSE06": -58}, "[0 1 0]": {"HSE06": -61}}}}, {"charge": 0, "net_spin_μB": 0, "structure_in_HSE06": {"point_group_within_0.1_Å": "m", "in_words": "One Sn has 5 O at 1.93 to 2.15 Å, and lies 0.41 Å from a site of Zn, which in the perfect crystal has 4 neighbours at a mean 1.98 Å. A site of Zn, which in the perfect crystal has 4 neighbours at a mean 1.98 Å, is empty, with 3 O at 2.05 to 2.17 Å and 1 O at 2.32 Å from its middle. The host's other largest moves are O by 0.78 Å and O by 0.34 Å.", "nearest_atoms_Å": ["Sn -0.80 0.46 1.10", "O 0.87 -0.50 1.22", "O -2.54 -0.53 0.98", "O -0.81 2.46 0.98", "O -0.97 0.56 -0.96", "O -0.87 0.50 3.25", "O 0.79 -2.52 -1.77", "O 2.58 0.58 -1.77"]}, "Bader_charges_and_volumes_in_HSE06": "Sn +2.48 e and 11.6 Å³", "elastic_dipole_eV": {"HSE06": [9.8, 10.2, 1.8, -0.1, 0.2, 0.3]}, "relaxation_volume_Å3": {"HSE06": 7.8}, "slopes_of_the_formation_energy": {"meV_per_%_of_biaxial_strain": {"(0 0 1)": {"HSE06": -183}}, "meV_per_%_of_strain_under_uniaxial_stress": {"[1 0 0], [0 1 0]": {"HSE06": -49}, "[1 1 0]": {"HSE06": -56}}}}], "levels": [{"transition": "(+2/+1)", "above_the_valence_band_eV": {"HSE06": 0.11}, "growth_of_its_distance_from_the_valence_band_meV_per_GPa": {"HSE06": -14}, "growth_of_its_distance_from_the_conduction_band_meV_per_GPa": {"HSE06": 30}}, {"transition": "(+1/0)", "above_the_valence_band_eV": {"HSE06": 0.52}, "growth_of_its_distance_from_the_valence_band_meV_per_GPa": {"HSE06": -18}, "growth_of_its_distance_from_the_conduction_band_meV_per_GPa": {"HSE06": 34}}], "agreement_of_the_methods": "Each of the defect's volumes and slopes has 1 to 3 methods. Of the 5 that aren't close to zero, they agree on every sign, and their range is a median 22% of the largest size.", "series_in_HSE06": {"hydrostatic_pressure": {"volume_change_%": [-1.5, 0.0, 1.5], "pressure_GPa": [2.25, 0.0, -2.1], "band_gap_eV": [2.559, 2.524, 2.489], "charge_+2": {"change_in_formation_energy_meV": [135, 0, -186], "the_same_at_the_conduction_band_meV": [205, 0, -256], "mean_distance_from_Sn_to_its_4_nearest_O_Å": [1.998, 1.973, 1.972], "mean_distance_from_an_empty_site_of_Zn_to_its_neighbours_Å": [2.119, 2.168, 2.212]}, "charge_+1": {"change_in_formation_energy_meV": [89, 0, -158], "the_same_at_the_conduction_band_meV": [124, 0, -193], "mean_distance_from_Sn_to_its_5_nearest_O_Å": [2.058, 2.035, 2.037], "mean_distance_from_an_empty_site_of_Zn_to_its_neighbours_Å": [2.101, 2.167, 2.211]}, "charge_0": {"change_in_formation_energy_meV": [54, 0, -119], "mean_distance_from_Sn_to_its_5_nearest_O_Å": [2.053, 2.033, 2.035], "mean_distance_from_an_empty_site_of_Zn_to_its_neighbours_Å": [2.108, 2.179, 2.222]}, "(+2/+1)_above_the_valence_band_eV": [0.061, 0.107, 0.135], "(+1/0)_above_the_valence_band_eV": [0.481, 0.516, 0.555]}, "biaxial_strain_on_(0 0 1)": {"strain_%": [-2.0, -1.0, 0.0, 1.0, 2.0], "stress_GPa": [-4.88, -2.39, 0.0, 2.27, 4.43], "volume_change_per_unit_strain": 1.04, "band_gap_eV": [2.508, 2.519, 2.524, 2.523, 2.516], "rise_of_the_valence_top_beyond_its_mean_slope_meV": [2, 1, 0, 1, 3], "charge_+2": {"change_in_formation_energy_meV": [341, 190, 0, -273, -569], "the_same_at_the_conduction_band_meV": [309, 180, 0, -275, -585], "mean_distance_from_Sn_to_its_4_nearest_O_Å": [1.956, 1.962, 1.973, 2.014, 2.021], "mean_distance_from_an_empty_site_of_Zn_to_its_neighbours_Å": [2.113, 2.142, 2.168, 2.188, 2.22]}, "charge_+1": {"change_in_formation_energy_meV": [379, 200, 0, -218, -451], "the_same_at_the_conduction_band_meV": [363, 195, 0, -219, -459], "mean_distance_from_Sn_to_its_5_nearest_O_Å": [2.027, 2.031, 2.035, 2.039, 2.044], "mean_distance_from_an_empty_site_of_Zn_to_its_neighbours_Å": [2.102, 2.135, 2.167, 2.199, 2.228]}, "charge_0": {"change_in_formation_energy_meV": [331, 175, 0, -190, -395], "mean_distance_from_Sn_to_its_5_nearest_O_Å": [2.025, 2.029, 2.033, 2.037, 2.042], "mean_distance_from_an_empty_site_of_Zn_to_its_neighbours_Å": [2.12, 2.149, 2.179, 2.208, 2.234]}, "(+2/+1)_above_the_valence_band_eV": [0.145, 0.117, 0.107, 0.162, 0.225], "(+1/0)_above_the_valence_band_eV": [0.468, 0.491, 0.516, 0.543, 0.571]}, "uniaxial_stress_along_[1 0 0]_unless_another_is_named": {"strain_%": [-1.0, 0.0, 1.0], "stress_GPa": [-1.33, 0.0, 1.3], "volume_change_per_unit_strain": 0.29, "band_gap_eV": [2.506, 2.524, 2.507], "rise_of_the_valence_top_beyond_its_mean_slope_meV": [17, 0, 16], "charge_+2": {"direction": ["[1 0 0]", null, "[1 1 0]"], "change_in_formation_energy_meV": [88, 0, -39], "the_same_at_the_conduction_band_meV": [52, 0, -73], "mean_distance_from_Sn_to_its_4_nearest_O_Å": [1.969, 1.973, 2.004], "mean_distance_from_an_empty_site_of_Zn_to_its_neighbours_Å": [2.163, 2.168, 2.167]}, "charge_+1": {"direction": ["[1 1 0]", null, "[0 1 0]"], "change_in_formation_energy_meV": [70, 0, -48], "the_same_at_the_conduction_band_meV": [52, 0, -65], "mean_distance_from_Sn_to_its_5_nearest_O_Å": [2.033, 2.035, 2.036], "mean_distance_from_an_empty_site_of_Zn_to_its_neighbours_Å": [2.156, 2.167, 2.173]}, "charge_0": {"direction": ["[1 0 0]", null, "[1 1 0]"], "change_in_formation_energy_meV": [46, 0, -59], "mean_distance_from_Sn_to_its_5_nearest_O_Å": [2.032, 2.033, 2.034], "mean_distance_from_an_empty_site_of_Zn_to_its_neighbours_Å": [2.171, 2.179, 2.186]}, "(+2/+1)_above_the_valence_band_eV": [0.089, 0.107, 0.099], "(+1/0)_above_the_valence_band_eV": [0.492, 0.516, 0.504]}}, "run_times": ["HSE06 relaxation and search for lower states of the perfect supercell, in the DFT code (300 atoms): 42 s on one H200.", "HSE06 relaxation and search for lower states, in the DFT code, 5 runs (299 atoms): 53 to 75 s each on one H100.", "HSE06 relaxations and searches for lower states under strain of the perfect supercell, in the DFT code, 5 runs (300 atoms): 83 to 149 s each on one H200.", "HSE06 relaxations and searches for lower states under strain, in the DFT code, 3 runs (299 atoms): 425 to 441 s each on one H100.", "DD-r²SCAN relaxation and search for lower states of the perfect supercell, in the DFT code (300 atoms): 66 s on one H200.", "DD-r²SCAN relaxation and search for lower states, in the DFT code, 3 runs (299 atoms): 87 to 102 s each on one H100.", "r²SCAN relaxation and search for lower states of the perfect supercell, in the DFT code (300 atoms): 86 s on 32 vCPUs (AMD EPYC).", "r²SCAN relaxation and search for lower states, in the DFT code, 3 runs (299 atoms): 168 to 469 s each on 32 vCPUs (AMD EPYC 9755).", "HSEsol relaxation and search for lower states of the perfect supercell, in the DFT code (300 atoms): 69 s on one H100.", "HSEsol relaxation and search for lower states, in the DFT code, 3 runs (299 atoms): 69 to 85 s each on one H100."]}